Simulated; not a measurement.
{"property": "segregation of a dopant, solute or vacancy to a planar fault", "host": "Al", "host_structure": "fcc", "fault": "top of the slip by 1/6[1 1 -2] on (1 1 1)", "guest": "Ge on a site of Al", "series": ["Guests on sites of Al at the top of the slip by 1/6[1 1 -2] on (1 1 1) in fcc Al"], "definition": "A segregation energy is that of the cell with the guest at a site, less that with it at the reference, 10.4 Å from the fault's middle. A negative one means that the fault binds the guest. The crystal has slipped by 0.62 of the vector, where its energy is highest, so a negative one lowers the barrier to slip.", "method": "r²SCAN, with plane waves and PAW, in a fixed periodic cell of 120 sites, in which the faults lie 23 Å apart and the guest 9.8 Å from its images. The learned potential PET-MAD, which knows no charge, relaxed 15 starts, with the guest or its neighbours pushed off each site. r²SCAN relaxed every atom, from each ideal site, keeping each start's symmetry, with each atomic plane's centre held sideways. The plane waves faded out smoothly about a cutoff of 360 eV, with Gaussian smearing of 0.2 eV, and energies are taken to zero width. It was relaxed on 4×4×2 k-points, and its energy is on 10×10×3. The DFT code's search for lower electronic states ran on each final structure, on the coarser mesh, and included magnetic ones. PBEsol and RPBE repeated the main sites as single points on r²SCAN's structures, at 300 and 300 eV. The structures were scaled by 1.005 for PBEsol and 1.018 for RPBE, which brings the pure host to that functional's own volume. There is no spin–orbit coupling, and no vibration or temperature. Neighbours are listed out to 3.45 Å, or to 1.22 times the nearest one's distance if that is more.", "known_errors": "These segregation energies haven't been checked against measurements. Wider or longer cells, or denser k-meshes, moved the energies of ten substitutional solutes in nonmagnetic elemental metals by 0.005 eV (5%) on average, and at most by 0.02. Larger cells weren't tried in compounds. A search with three times the starts and no symmetry changed one of 13 cases drawn at random, none of them an interstitial, by over 0.01 eV. That was Ni in TiN, by 0.06, which can leave its site in several directions. A metal's expansion is an estimate, corrected by the finer mesh's stress and a guessed stiffness, and can differ by 0.05 Å from its relaxed structure's.", "segregation_energy_on_the_site_nearest_the_fault's_middle_eV": {"r2SCAN": -0.113, "PBEsol": -0.095, "RPBE": -0.094}, "agreement": "The methods agree on the sign. They span 0.019, or 19% of their mean size.", "sites": [{"height_ang": -1.19, "segregation_energy_eV": {"r2SCAN": -0.113, "PBEsol": -0.095, "RPBE": -0.094}, "r2SCAN": {"without_the_guest": {"neighbours_ang": "2 Al at 2.783, 6 Al at 2.825, 3 Al at 2.832, 1 Al at 3.283"}, "neighbours_ang": "2 Al at 2.802, 2 Al at 2.819, 2 Al at 2.826, 3 Al at 2.841, 2 Al at 2.851, 1 Al at 3.351", "move_off_the_site_ang": 0.04, "segregation_on_the_coarser_mesh_eV": -0.075}}, {"height_ang": -3.51, "segregation_energy_eV": {"r2SCAN": -0.009, "PBEsol": -0.007, "RPBE": -0.007}, "r2SCAN": {"without_the_guest": {"neighbours_ang": "9 Al at 2.824, 3 Al at 2.832"}, "neighbours_ang": "3 Al at 2.827, 6 Al at 2.841, 2 Al at 2.869, 1 Al at 2.874", "move_off_the_site_ang": 0.03, "segregation_on_the_coarser_mesh_eV": 0.021}}, {"height_ang": -5.82, "segregation_energy_eV": {"r2SCAN": -0.016}, "r2SCAN": {"without_the_guest": {"neighbours_ang": "12 Al at 2.825"}, "neighbours_ang": "9 Al at 2.841, 3 Al at 2.848", "move_off_the_site_ang": 0.0, "segregation_on_the_coarser_mesh_eV": 0.0}}, {"height_ang": -8.12, "segregation_energy_eV": {"r2SCAN": -0.003}, "r2SCAN": {"without_the_guest": {"neighbours_ang": "12 Al at 2.826"}, "neighbours_ang": "12 Al at 2.842", "move_off_the_site_ang": 0.0, "segregation_on_the_coarser_mesh_eV": 0.003}}, {"height_ang": -10.43, "role": "the reference", "stands_at_eV": 0.0, "r2SCAN": {"without_the_guest": {"neighbours_ang": "12 Al at 2.826"}, "neighbours_ang": "9 Al at 2.840, 3 Al at 2.845", "move_off_the_site_ang": 0.0}}], "change_in_the_fault's_energy_for_each_percent_of_those_sites_mJ_per_m2": {"about": "It's an estimate for dilute guests spread at random, with no segregation. One part sums the energies on the 6 atomic planes of Al nearest the fault, and is uncertain by about 0.7, from the reference alone. The other is from the fault's own stress, as each per cent changes the lattice by +0.037%, taken as alike along all axes.", "r2SCAN": -6.4, "its_parts": {"from_the_sites": -6.4, "from_the_lattice": 0.0}}, "relaxation_volume_at_the_reference_from_the_cell's_pressure_r2SCAN_ang3": 1.8, "clean_fault_r2SCAN": {"energy_mJ_per_m2": 218, "expansion_along_the_normal_ang": 0.09, "volume_for_each_site_ang3": 16.02}, "perfect_crystal_r2SCAN": {"space_group": "Fm-3m (225)", "unstrained_cell_to_which_the_indices_refer": {"a_ang": 3.995, "b_ang": 3.995, "c_ang": 3.995, "alpha": 90.0, "beta": 90.0, "gamma": 90.0}, "bulk_modulus_at_fixed_shape_and_sites_GPa": 92}, "structures_r2SCAN": {"about": "The atoms are those nearest the guest, in Å from it, with z along the fault's normal.", "cell_ang": [[8.475, -4.893, 0.0], [0.0, 9.786, 0.0], [-0.537, 1.321, 23.177]], "at_a_height_of_-1.19_ang": ["Ge 0.000 0.000 0.000", "Al -0.547 1.308 2.416", "Al 0.859 -1.127 2.417", "Al 2.819 -0.011 0.039", "Al 1.399 2.448 0.039", "Al -0.014 1.640 -2.302", "Al 1.412 -0.831 -2.302", "Al -1.436 -0.828 -2.303", "Al -1.432 -2.455 0.040", "Al -2.842 -0.012 0.039", "Al 1.413 -2.475 0.031", "Al -1.437 2.462 0.029", "Al -1.985 -1.146 2.445", "Al 2.286 1.320 2.435", "Al 2.804 1.620 -2.280", "Al -0.014 -3.261 -2.281", "Al -2.831 1.619 -2.281", "Al -0.544 -3.570 2.418", "Al -3.364 1.314 2.418", "Al 3.688 -1.135 2.422", "Al 0.861 3.763 2.422", "Al -0.548 -0.316 4.737", "Al 1.398 0.807 -4.596", "Al 4.219 2.436 0.041", "Al 4.230 -0.827 -2.282", "Al -1.424 0.809 -4.597", "Al -0.012 -1.637 -4.597", "Al 2.280 -3.576 2.426", "Al 4.225 -2.456 0.035", "Al -1.958 3.763 2.426"], "at_the_reference": ["Ge 0.000 0.000 0.000", "Al 1.420 0.819 2.318", "Al 1.419 2.459 -0.003", "Al 2.840 -0.001 -0.003", "Al -0.002 -1.641 2.318", "Al -1.422 0.818 2.318", "Al 1.419 -2.462 -0.002", "Al -1.422 2.460 -0.003", "Al -1.421 -2.461 -0.002", "Al -2.842 -0.001 -0.002", "Al 1.419 -0.820 -2.326", "Al -0.001 1.639 -2.325", "Al -1.421 -0.820 -2.326", "Al 2.817 -1.628 2.300", "Al -0.001 3.254 2.301", "Al -2.819 -1.628 2.300", "Al 2.817 1.626 -2.309", "Al -2.819 1.626 -2.309", "Al -0.001 -3.255 -2.309", "Al 4.236 2.446 -0.003", "Al -0.001 4.892 -0.003", "Al 4.236 -2.447 -0.003", "Al 2.828 3.263 2.303", "Al -0.001 1.629 4.617", "Al 1.411 -4.083 2.303", "Al 1.410 -0.815 4.617", "Al -2.830 3.263 2.303", "Al -1.412 -0.815 4.616", "Al -4.242 0.818 2.303", "Al 4.240 -0.819 -2.311"]}, "run_times": ["r²SCAN relaxation of the perfect crystal, in the DFT code (1 atoms): 9 s on 8 vCPUs (AMD EPYC).", "r²SCAN single points of the perfect crystal, in the DFT code (10 atoms): 59 s on 8 vCPUs (AMD EPYC).", "r²SCAN relaxations and single points along a slip, in the DFT code, 2 runs (10 atoms): 62 to 598 s each on 16 vCPUs (AMD EPYC).", "a search of a guest's sites and forms on the learned potential PET-MAD (120 atoms): 35 s on 16 vCPUs (Intel Xeon).", "r²SCAN runs of the wide cell without a guest, in the DFT code, 2 runs (120 atoms): 177 to 200 s each on 16 vCPUs (AMD EPYC, Intel Xeon 6975P-C).", "r²SCAN relaxation and single point of a guest at one site, in the DFT code, 5 runs (120 atoms): 853 to 1,334 s each on 16 vCPUs (Intel Xeon 6975P-C, Intel Xeon Platinum 8488C).", "PBEsol search for the perfect crystal's volume, in the DFT code (1 atoms): 4 s on 8 vCPUs (AMD EPYC).", "PBEsol single points on r²SCAN's structures, in the DFT code, 3 runs (120 atoms): 247 to 447 s each on 16 vCPUs (AMD EPYC, Intel Xeon 6975P-C).", "RPBE search for the perfect crystal's volume, in the DFT code (1 atoms): 5 s on 8 vCPUs (AMD EPYC).", "RPBE single points on r²SCAN's structures, in the DFT code, 3 runs (120 atoms): 335 to 948 s each on 16 vCPUs (Intel Xeon, Intel Xeon Platinum 8488C)."]}